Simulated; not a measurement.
{"film": "amorphous Ga–Zn oxide (Ga:Zn = 1:2)", "defect": "one F in place of an O", "series": "F atoms in place of O in amorphous Ga–Zn oxide (Ga:Zn = 1:2), from site to site", "method": "Plane-wave PAW DFT in our DFT code, at the one k-point (¼, ¼, ¼) and at the film's own fixed lattice. r²SCAN found the structures, with the middle of a smooth cutoff at 330 eV in the searches and then at 540 eV. HSE06, DD-PBE0 and HISS are single points at those structures, at 510 eV. DD-PBE0 has 1/ε∞ = 0.302 of exact exchange, by the film's calculated ε∞, and HISS is a double range-separated hybrid. An even number of electrons was relaxed without spin, and then tested for a lower magnetic state in r²SCAN, but not in the hybrids. \"HSE06, relaxed\" is no single point, but has each structure converged again in HSE06. At each charge DFT relaxed starting structures about the site. Where a first round of those gave a form of the wanted sort, with an even number of electrons, a learned potential proposed more. The lowest form of that sort was taken, which needn't be the lowest in the cell. Where hops were searched, it then settled, step by step, into any lower minimum that it reaches with its charge kept, either over less than 0.2 eV or, if that minimum is no hop away, by a way no higher than its lowest hop. The film wasn't annealed about it. At +1 it's the ion F⁻ at the chosen O's site, or within 2.5 Å of it. At −1, r²SCAN searched for a form that traps two further electrons on metals, of which one lies within 4.2 Å of that site or of the ion. Where there is none, or the level (+1/−1) lies over the conduction edge, it's a shallow donor as far as this search shows, and any such trap is at most metastable. Its starts had the ion at or beside its site, so that form and level are for an ion that has had no time to diffuse away. Parting into a neutral vacancy and a distant ion is often lower, and is estimated apart, where both were calculated. That adds the vacancy's formation energy to that of the added ion that is its cell's lowest in r²SCAN, with no interaction or barrier. Charge 0 wasn't searched, since all three traps of one electron that we tested gave it to the band in a larger cell. A hop moves the defect by over 1.5 Å, or changes which anions are bonded to each other. It keeps its charge all the way, and in r²SCAN has a barrier back of at least 0.15 eV. Ways on which the charge leaves for a band weren't aimed at, and don't count. A move of under 2.5 Å counts only if the ion both loses a metal and gains one. Changing places with an O was hardly searched. A hop may only cross the void that it's in, and leaving that can take several times as much, so the lowest doesn't show how mobile it is. Its hops were aimed at places between the film's atoms. Most leave its own site vacant, though an O may move in. Those by way of a second vacancy, which may be far lower, weren't searched. A hop's barrier is r²SCAN's highest saddle over the start, with no zero-point energy or correction for images. Where it has several, those within 0.1 eV of that one were tested too, and some lower ones, as where its prefactor is large. Its rate adds the waiting time over any of them that lengthens the wait by a quarter or more in some method. An untested one may still be the slowest. A rate is along that one way, and counts no time in any minimum but the start. A hop's end may fall further. A single hop may be undone, so these aren't the activation energies of diffusion. Climbing-image nudged elastic bands (NEBs) ran towards the likeliest neighbouring minima. A saddle was sought at each hump, and any that converged was relaxed down both sides, until saddles, or NEBs with no hump, joined the two ends, or a few rounds had run. The lowest hops found are given, with each sort of end in turn. Rates are from harmonic transition-state theory with quantum modes and no thermal expansion, times Skodje and Truhlar's tunnelling factor for a parabolic barrier. A prefactor is one saddle's rate divided by exp(−barrier/kT), so it includes the zero-point energy, which the barrier leaves out. Every method's rate has r²SCAN's prefactor, in which any other mode within 15 cm⁻¹ of zero counts as 15. The modes are the whole cell's, at the lower cutoff. Structures and charges are r²SCAN's. A way that was still unjoined after a few rounds of NEBs was dropped, unless those put it under every joined hop, in which case more were run. In, Ga and Zn count as bonded to O, F or N within 2.65, 2.35 and 2.5 Å, and to Cl within 0.35 more. Two anions are bonded within 2.1 Å, or 2.3 with Cl. A metal's count of O leaves out an added O₂. Its bond to O is broken or made if it passes that length by 0.15 Å on both sides.", "film's_making": "The film is modelled by 7 cubic, periodic and stoichiometric cells of 156 atoms, with no surface and no hydrogen of their own. A learned potential cooled each from a melt, at 30 K/ps from 1,900 to 700 K, at no pressure. Most compositions were cooled more slowly, but those like this one then tend to crystallise. 1 more of this film's cells was dropped for beginning to crystallise. r²SCAN relaxed the cells to zero pressure, though a cube keeps a shear stress of about 1 GPa, and aged them: it put a vacancy (neutral, and +2) or a proton at each O, or a hydride beside each metal atom, relaxed, undid that and relaxed again, and kept any form that was over 0.04 eV lower with no O–O or metal–metal bond. A wider search can still find lower ones. A sputtered or ALD film isn't made so, and its structure may differ.", "known_errors": "At 14 sites of seven such defects in two compositions, r²SCAN's search was repeated with about twice the starts and paths. Two, of F and Cl in an O's place, found lower starts and hadn't ended. Of the others' 14 lowest barriers, eight stayed within 0.05 eV, and six fell, by 3 to 23%, so a lower hop is often missed. Converged again in cells four times as large, in r²SCAN at the lower cutoff, 13 barriers moved by 0.06 eV (root mean square; 4% of their mean), and one of them by about 20%. Another, which moves 26 atoms, didn't converge there. At the same structures, 94 r²SCAN barriers, none of them O₂'s, differed in VASP by 0.05 eV (root mean square; 4% of their mean), and the oxide ion's by 9%. Against the RPA at the same structures, 131 barriers of F, Cl, N₂ and the oxide ion differed by 8% in r²SCAN, 4% in HSE06, 5% in DD-PBE0 and 14% in HISS (root mean squares, over their mean of 1.3 eV). These defects' prefactors weren't tested, and nor was the harmonic approximation.", "lab_check": "We know of no measured barrier or rate that is surely this defect's, so these values are unchecked.", "cell": {"atoms": "Ga24 Zn48 O84", "side_Å": 12.62, "film's_density_g/cm³": 5.14}, "site": "cell 7, site 107 (GaZn3), an O that was chosen at random, apart from its cell's others", "charges": [{"charge": "+1", "start": {"it_is": "a fluoride ion", "its_anions": [{"atom": "F", "its_metals_(and_how_many_O_each_has)": "Ga at 1.90 Å (3 O), Zn at 2.17 Å (3 O), Zn at 2.19 Å (3 O)", "Bader_charge_e": -0.8}]}, "search": "18 relaxations at neighbouring places, 9 NEBs and 6 saddles, some of which may be the same", "hops": [{"hop": "F moves to another place", "its_move_Å": 3.94, "its_metals": {"kept": "Zn", "lost": "GaZn", "gained": "GaZn"}, "from_its_site_at_the_start_and_the_end_Å": [0.2, 4.0], "an_O_ends_within_1_Å_of_where_it_was": false, "saddles_on_the_way": 1, "film's_change": {"furthest_move": "F by 3.94 Å", "move_over_0.5_Å": "1 F, 1 Zn, 2 O and 2 Ga", "bonds_broken": "1 Ga–O and 1 Zn–O", "bonds_made": "1 Ga–O and 1 Zn–O"}, "saddle": {"its_unstable_mode_moves_most": "F", "its_anions": [{"atom": "F", "its_metals_(and_how_many_O_each_has)": "Zn at 1.91 Å (3 O), Zn at 1.95 Å (3 O)", "Bader_charge_e": -0.79}], "atoms_within_3.5_Å_of_the_moving_F_xyz": "F 0.00 0.00 0.00; Zn -1.31 1.24 0.61; Zn 1.82 0.00 -0.72; O -0.11 -2.59 0.18; Ga 1.10 -1.95 1.36; O -1.79 0.06 2.02; O 2.43 -0.78 0.93; O 1.67 1.81 -1.26; O -1.37 2.39 -0.85; O 1.88 -1.31 -2.14; Ga 0.33 3.01 -0.90; Zn -0.23 0.40 3.25; Zn 1.17 -2.91 -1.24; O 0.32 -1.58 3.00", "imaginary_wavenumber_cm⁻¹": 68}, "end": {"it_is": "a fluoride ion", "its_anions": [{"atom": "F", "its_metals_(and_how_many_O_each_has)": "Ga at 1.96 Å (3 O), Zn at 2.01 Å (3 O), Zn at 2.16 Å (3 O)", "Bader_charge_e": -0.79}]}, "end_over_the_start_eV": {"r²SCAN": 2.22, "HSE06": 2.33, "DD-PBE0": 2.31, "HISS": 2.36, "HSE06, relaxed": 2.32}, "barrier_eV": {"r²SCAN": 2.52, "HSE06": 2.61, "DD-PBE0": 2.59, "HISS": 2.59, "HSE06, relaxed": 2.62}, "barrier's_range_across_methods": {"eV": 0.09, "percent_of_their_mean": 4}, "zero-point_change_eV": 0.04, "rates": {"100 °C": {"prefactor_THz": 7.0, "log10_of_the_rate_per_second": {"r²SCAN": -21.2, "HSE06": -22.4, "DD-PBE0": -22.1, "HISS": -22.1, "HSE06, relaxed": -22.5}, "range_in_decades": 1.2}, "250 °C": {"prefactor_THz": 9.1, "log10_of_the_rate_per_second": {"r²SCAN": -11.4, "HSE06": -12.2, "DD-PBE0": -11.9, "HISS": -12.0, "HSE06, relaxed": -12.2}, "range_in_decades": 0.9}, "400 °C": {"prefactor_THz": 10.0, "log10_of_the_rate_per_second": {"r²SCAN": -5.9, "HSE06": -6.6, "DD-PBE0": -6.3, "HISS": -6.4, "HSE06, relaxed": -6.6}, "range_in_decades": 0.7}}}], "barriers_of_the_other_hops_that_were_found,_in_r²SCAN_at_the_lower_cutoff_eV": [2.81]}], "note_on_the_runs": "A run of rough relaxations has up to four, with the time of all and the steps of the longest.", "run_times": ["rough r²SCAN relaxations of a search, in our DFT code, 5 runs (156 atoms): 393 to 1,925 s each on 4 vCPUs (AMD EPYC, Intel Xeon).", "rough r²SCAN bands, with their saddles and descents, in our DFT code, 9 runs (156 atoms): 162 to 2,442 s each on 4 vCPUs (AMD EPYC, Intel Xeon).", "r²SCAN saddle search and single point, in our DFT code (156 atoms): 180 s on 8 vCPUs (AMD EPYC).", "single points in HSE06, DD-PBE0, HISS, with the search for lower states, in our DFT code, 2 runs (156 atoms): 39 to 54 s each on one H100.", "HSE06 saddle search and single point, in our DFT code (156 atoms): 28 s on one H100.", "r²SCAN relaxation and single point, in our DFT code (156 atoms): 140 s on 8 vCPUs (AMD EPYC).", "HSE06 relaxation and single point, in our DFT code (156 atoms): 22 s on one H100.", "the whole cell's rough r²SCAN force constants, by finite differences, in our DFT code, 2 runs (156 atoms): 169 to 181 s each on one H100."]}